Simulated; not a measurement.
{"formula": "La5O4(TeO3)2Cl3", "space_group": "C2/m", "property": "Bader charges", "method": {"name": "r²SCAN, with Bader's analysis of the density", "program": "our DFT code", "known_error": "In our tests on over 100 crystals, our DFT code's and VASP's mean charges of an element differed by 0.01 e in the median, and by about 0.3 e at most, in perchlorates, where our DFT code's match a calculation with all the electrons."}, "notes": ["Sites are numbered by element in the order of the structure's list, and are given only where an element's atoms differ by 0.05 e or more.", "A Bader charge is not an oxidation state: in a salt it's usually smaller, and in an alloy it also counts how the atoms share the space.", "Our own script averages the atoms' charges, and gives any maximum of the density on a bond between two like atoms of a non-metal or metalloid to those atoms.", "The values leave out spin–orbit coupling.", "The remaining notes are on the crystal's structure and ground state.", "The gap in r²SCAN is typically 20 to 30% too narrow, by our tests."], "values": {"mean_charges_e": {"La": 2.18, "Te": 2.35, "Cl": -0.78, "O": -1.32}, "charges_of_unlike_sites_e": {"O1": -1.28, "O2": -1.31, "O3": -1.36}, "mean_basin_volumes_Å3": {"La": 19.1, "Te": 19.7, "Cl": 33.0, "O": 14.9}}, "structure": {"cell": {"a": 13.062, "b": 5.733, "c": 10.288, "beta": 91.55}, "sites": [["La", "2a", 0, 0, 0], ["La", "4i", 0.2925, 0, 0.1074], ["La", "4i", 0.3927, 0, 0.7646], ["Te", "4i", 0.0804, 0, 0.675], ["Cl", "2d", 0, 0.5, 0.5], ["Cl", "4i", 0.1647, 0, 0.3539], ["O", "4i", 0.2167, 0, 0.727], ["O", "8j", 0.0468, 0.2401, 0.7933], ["O", "8j", 0.147, 0.254, 0.058]], "relaxed_in": "r²SCAN", "starting_structure": "a guess, made by putting other elements into another crystal's structure, and relaxing or resizing it with learned potentials"}, "ground_state": {"method": "r²SCAN", "program": "our DFT code", "energy_above_hull_meV_per_atom": 0, "magnetic_order": "none"}, "run_times": {"this_property": ["Our DFT code, r²SCAN single point with Bader charges (20 atoms, 108 k-points): 25 s on 16 vCPUs (Intel Xeon)."]}}